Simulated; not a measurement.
{"material": "I-4 InPS₄(100) on Pa-3 SrN₂O₆(111)", "family": "junctions of semiconductors and insulators", "design": {"substrate": "SrN2O6", "film": "InPS4", "fit": 1}, "method": "One abrupt interface between two stoichiometric slabs in vacuum, at 0 K, with the film strained to the substrate. Indices are on the axes of each space group's standard setting. Each crystal was relaxed beforehand in r²SCAN+rVV10 in VASP. The learned potential PET-MAD ranked its faces and endings, and with D3 chose the arrangement, and but for magnetic metals and some other magnets set the film's thinning and inner displacements and each slab's far face, which DFT holds as they are. r²SCAN+rVV10 in our DFT code (PAW, 480 eV, dipole correction) relaxed up to 6 Å on each side of the interface, and the same atoms of each slab alone, for up to three pairs of endings. The values are those of the pair with the highest work of separation less the cost of its two cuts, which is the potential's less what the bare slabs gain in DFT. Band edges are those of the unstrained bulk crystals in HSE06, plus any spin–orbit shift from r²SCAN in VASP, lined up by the atoms' potentials in each slab's middle, and followed to the interface along any field there.", "check_against_measurements": {"summary": "The valence offsets were compared with published measurements on 103 pairs, whatever face was measured, and the conduction offsets on 40, many of them derived from measured gaps. They were 0.91 and 0.93 eV off (root mean square). Half of the valence offsets were within 0.38 eV, but 19 missed by over 1 eV, and the worst by 3.9 eV. Sorted afterwards, those with a face that is said to be made neutral by a partly filled plane, or with a warning of a field, did no better than predicting no change, and those with a gap of over 6 eV were about 1.2 eV off. The work and the dipole are unchecked. About a fifth of the library was added after this comparison: most of its magnets, ordered alloys and semimetals, every crystal of over 24 atoms, and those with Pr, Nd or a noble gas.", "properties": {"valence offset": {"bar": "missed, with a mean error in a change of 0.92 eV, against a bar of 0.35 and 1.76 for predicting no change", "least_change_taken_as_resolved": "0.95 eV"}, "conduction offset": {"bar": "missed, with a mean error in a change of 0.70 eV, against a bar of 0.35 and 1.42 for predicting no change", "least_change_taken_as_resolved": "0.95 eV"}}}, "known_limit": "Our DFT code often warns that a k-mesh, which is shifted off Γ, lacks the crystal's symmetry. For 107 bulk crystals with that warning, the HSE06 gaps were within 0.1 eV of VASP's. Its effect on the slabs is untested.", "warnings": ["Only those faces of SrN₂O₆ that have small cells were tried, so it may have one of lower energy.", "Nothing tests how far the two crystals would react in time, or whether this interface could be grown. Other faces, endings or oxygen contents can give very different values."], "caution": "Some of these results are doubtful; see the notes after them.", "substrate": {"formula": "SrN2O6", "space_group": "Pa-3", "lattice_lengths_A": [7.684, 7.684, 7.684], "face": "(111)", "cells_in_the_ending": 1, "outer_planes_before_relaxing": "O₆, N₃ at 0.6 Å, NO₆ at 1.9 Å, Sr₄NO₃ at 2.2 Å", "on_the_relaxed_bare_face": "each element's outermost atom lies at a depth of 0.0 Å for O, 0.6 Å for N and 2.0 Å for Sr", "hse06_gap_eV": 5.78, "r2scan_rvv10_gap_without_spin_orbit_coupling_eV": 4.31, "spin_orbit_coupling_included": true, "bare_ionisation_energy_eV": 9.87, "bare_electron_affinity_eV": 4.09}, "film": {"formula": "InPS4", "space_group": "I-4", "lattice_lengths_A": [5.637, 5.637, 9.058], "face": "(100)", "cells_in_the_ending": 1, "outer_planes_before_relaxing": "S₂, InP at 1.3 Å, S₂ at 2.6 Å, S₂ at 2.9 Å (the cut goes through a plane of S₃, and leaves it partly filled, with S₂)", "on_the_relaxed_bare_face": "each element's outermost atom lies at a depth of 0.0 Å for S, 1.2 Å for P and 2.0 Å for In", "note": "The lattice lengths are the unstrained crystal's, and the bare levels the strained film's.", "hse06_gap_eV": 3.47, "r2scan_rvv10_gap_without_spin_orbit_coupling_eV": 2.81, "spin_orbit_coupling_included": true, "bare_ionisation_energy_eV": 7.35, "bare_electron_affinity_eV": 3.89}, "fit": "2 cells of InPS₄(100) on 1 of SrN₂O₆(111), with [01-1] along [10-1], in 102.3 Å² and 264 atoms; the film is strained by +3.9% and −3.6% in the plane and −0.8% along its normal", "values": {"valence_offset_eV": 2.74, "conduction_offset_eV": 0.43, "work_of_separation_J_per_m2": 0.28, "shortest_distance_across_A": 2.33, "interface_dipole_eV": 0.22, "alignment": "staggered (type II), with the lower conduction edge in SrN₂O₆ and the higher valence edge in InPS₄"}, "standard_errors": {}, "definitions": {"valence_offset_eV": "The film's valence edge less the substrate's.", "conduction_offset_eV": "The film's conduction edge less the substrate's.", "work_of_separation_J_per_m2": "The energy to part the interface into two relaxed slabs, with the film still strained.", "shortest_distance_across_A": "The shortest distance between an atom of the substrate and one of the film.", "interface_dipole_eV": "How far joining raises the film's levels against the substrate's, from where a common vacuum level puts them."}, "search": ["the learned potential PET-MAD, with D3's dispersion, relaxed 32 placings, and has a work of separation of 0.26 J/m² for this one", "SrN₂O₆ ends, before relaxing and in one cell of its face, in O₆, N₃ at 0.6 Å, NO₆ at 1.9 Å, Sr₄NO₃ at 2.2 Å", "InPS₄ ends, before relaxing and in one cell of its face, in S₂, InP at 1.3 Å, S₂ at 2.6 Å, S₂ at 2.9 Å (the cut goes through a plane of S₃, and leaves it partly filled, with S₂)"], "other_endings": [], "bonding": "shortest distance across 2.33 Å (In–O, the film's atom first); contacts within 1.17 times their covalent radii and 0.7 Å of both atoms' shortest: In–O 2.0 per nm² at 2.33–2.38 Å, S–Sr 2.9 per nm² at 3.41–3.45 Å", "structure": {"cell_A": [[10.867, 0.0, 0.0], [-5.433, 9.411, 0.0], [0.0, 0.0, 56.0]], "symbols": "O O O O O O N N N O O O N O O O Sr Sr Sr Sr O O O N O O O N N N O O O O O O O O O O O O N N N O O O N O O O Sr Sr Sr Sr O O O N O O O N N N O O O O O O O O O O O O N N N O O O N O O O Sr Sr Sr Sr O O O N O O O N N N O O O O O O O O O O O O N N N O O O N O O O Sr Sr Sr Sr O O O N O O O N N N O O O O O O O O O O O O N N N O O O N O O O Sr Sr Sr Sr O O O N O O O N N N O O O O O O S S In P S S S S In P S S S S In P S S S S In P S S S S In P S S S S In P S S S S In P S S S S In P S S S S In P S S S S In P S S S S In P S S S S In P S S S S In P S S S S In P S S", "substrate_atoms": 180, "positions_from_the_learned_potential_A": [[3.96, 6.55, 7.04], [3.21, 0.15, 7.02], [9.08, 2.73, 7.02], [-1.39, 7.55, 7.0], [-0.44, 4.44, 6.99], [1.8, 6.83, 6.99], [-1.68, 8.59, 7.59], [-1.19, 3.68, 7.59], [2.84, 6.57, 7.59], [-1.38, 3.85, 8.84], [2.78, 6.3, 8.84], [-1.42, 8.68, 8.83], [10.86, 0.0, 8.83], [-4.43, 8.67, 8.84], [0.13, 1.24, 8.82], [4.28, 8.91, 8.84], [0.0, 6.27, 8.91], [5.36, 6.28, 9.16], [2.75, 1.5, 9.15], [8.18, 1.63, 9.16], [4.31, 3.71, 8.79], [5.48, 1.89, 8.81], [6.48, 3.81, 8.82], [5.42, 3.14, 8.8], [1.39, 8.74, 9.36], [-2.85, 6.25, 9.37], [1.44, 3.83, 9.36], [1.74, 4.09, 10.55], [1.01, 8.87, 10.55], [-2.76, 5.86, 10.55], [1.28, 5.1, 11.11], [0.36, 7.96, 11.11], [-1.65, 5.76, 11.1], [7.06, 5.58, 11.19], [2.52, 3.33, 11.18], [6.73, 0.51, 11.18], [3.8, 0.62, 11.41], [8.44, 2.99, 11.42], [4.06, 5.81, 11.42], [9.59, 1.15, 11.44], [5.08, 7.73, 11.45], [1.64, 0.55, 11.44], [9.18, 2.18, 12.02], [4.39, 6.86, 12.02], [2.73, 0.37, 12.02], [4.02, 7.03, 13.2], [-2.67, 9.38, 13.2], [-1.35, 2.41, 13.2], [5.43, 3.14, 13.39], [6.5, 2.47, 13.39], [5.48, 4.4, 13.39], [4.32, 2.55, 13.39], [-0.0, 0.0, 13.54], [5.43, 0.0, 13.54], [-2.72, 4.71, 13.54], [2.72, 4.71, 13.54], [-1.07, 6.95, 13.69], [-0.05, 5.02, 13.69], [1.11, 6.86, 13.69], [0.0, 6.27, 13.69], [1.41, 2.38, 13.88], [8.1, 0.03, 13.88], [6.79, 7.0, 13.88], [-3.74, 7.25, 15.07], [1.03, 2.54, 15.07], [2.72, 9.03, 15.07], [-4.13, 8.31, 15.62], [0.3, 1.68, 15.62], [3.83, 8.83, 15.62], [1.65, 8.8, 15.7], [-3.02, 6.44, 15.7], [1.36, 3.58, 15.7], [-1.65, 3.75, 15.82], [3.02, 6.11, 15.82], [-1.36, 8.97, 15.82], [4.13, 4.23, 15.89], [5.13, 1.46, 15.89], [7.04, 3.72, 15.89], [3.74, 5.3, 16.45], [4.41, 0.59, 16.45], [8.15, 3.52, 16.45], [4.02, 0.76, 17.63], [8.2, 3.1, 17.63], [4.08, 5.55, 17.63], [0.0, 6.27, 17.83], [1.07, 5.6, 17.83], [0.05, 7.53, 17.83], [-1.11, 5.69, 17.83], [5.43, 3.14, 17.98], [0.0, 3.14, 17.98], [2.72, 7.84, 17.98], [-2.72, 7.84, 17.98], [9.8, 0.67, 18.12], [5.39, 8.15, 18.12], [1.11, 0.59, 18.12], [-0.0, 0.0, 18.12], [6.85, 5.51, 18.32], [2.67, 3.17, 18.32], [6.79, 0.72, 18.32], [7.12, 0.98, 19.5], [6.46, 5.68, 19.5], [2.72, 2.75, 19.5], [6.74, 2.04, 20.06], [5.73, 4.82, 20.06], [3.83, 2.56, 20.06], [1.65, 2.53, 20.14], [7.85, 0.17, 20.14], [6.8, 6.72, 20.14], [3.78, 6.88, 20.25], [-2.42, 9.25, 20.25], [-1.36, 2.69, 20.25], [-1.3, 7.37, 20.33], [-0.3, 4.6, 20.33], [1.6, 6.85, 20.33], [-1.69, 8.43, 20.88], [-1.03, 3.73, 20.88], [2.72, 6.66, 20.88], [-1.41, 3.9, 22.07], [2.76, 6.24, 22.07], [-1.35, 8.69, 22.07], [-0.0, 0.0, 22.26], [-4.37, 8.74, 22.27], [0.05, 1.26, 22.27], [4.32, 8.82, 22.27], [0.0, 6.27, 22.41], [5.43, 6.27, 22.41], [2.72, 1.57, 22.41], [8.15, 1.57, 22.41], [4.37, 3.81, 22.56], [5.39, 1.88, 22.56], [6.55, 3.72, 22.56], [5.43, 3.14, 22.56], [1.41, 8.65, 22.75], [-2.76, 6.31, 22.75], [1.35, 3.86, 22.75], [1.64, 4.1, 23.95], [1.0, 8.86, 23.9], [-2.72, 5.88, 23.93], [1.25, 5.16, 24.5], [0.27, 8.01, 24.47], [-1.61, 5.72, 24.49], [7.1, 5.63, 24.55], [2.31, 3.28, 24.61], [6.73, 0.5, 24.5], [3.68, 0.63, 24.68], [8.55, 2.92, 24.76], [4.06, 5.76, 24.78], [9.6, 1.03, 24.83], [5.12, 7.65, 24.85], [1.52, 0.59, 24.85], [9.25, 2.09, 25.38], [4.42, 6.78, 25.4], [2.65, 0.42, 25.36], [4.07, 6.94, 26.6], [2.74, 0.04, 26.55], [-1.27, 2.34, 26.57], [5.43, 3.19, 26.74], [6.48, 2.52, 26.69], [5.49, 4.42, 26.92], [4.33, 2.62, 26.61], [5.47, 9.3, 26.95], [5.37, 0.06, 26.67], [-2.67, 4.64, 26.79], [2.66, 4.69, 26.99], [-1.05, 6.98, 27.08], [-0.06, 5.04, 27.16], [1.1, 6.85, 26.86], [-0.0, 6.3, 27.03], [1.43, 2.34, 27.74], [2.6, 9.33, 26.9], [-3.85, 6.95, 27.29], [-3.5, 7.12, 28.48], [0.91, 2.39, 28.88], [2.53, 9.32, 28.15], [-3.62, 8.2, 29.04], [0.2, 1.35, 29.19], [3.61, 9.2, 28.8], [6.88, 0.0, 28.74], [-3.03, 6.1, 29.11], [1.04, 3.32, 29.63], [4.04, 8.38, 49.01], [3.15, 5.17, 48.87], [9.21, 0.3, 46.97], [3.51, 6.75, 47.86], [1.95, 7.57, 46.68], [4.91, 6.67, 46.28], [1.25, 3.76, 46.24], [-2.1, 5.26, 45.99], [1.54, 5.85, 44.9], [0.81, 2.28, 44.9], [-0.84, 2.84, 43.84], [-0.41, 6.64, 43.54], [3.94, 8.47, 43.44], [3.23, 5.28, 43.16], [9.67, 1.12, 42.09], [3.53, 6.99, 42.09], [1.9, 7.58, 41.0], [5.03, 6.64, 40.75], [1.22, 3.77, 40.65], [-2.2, 5.28, 40.37], [1.52, 5.83, 39.29], [0.81, 2.29, 39.3], [-0.81, 2.88, 38.21], [-0.41, 6.64, 37.95], [3.94, 8.47, 37.85], [3.23, 5.28, 37.57], [9.67, 1.12, 36.49], [3.53, 6.99, 36.5], [1.9, 7.58, 35.41], [5.03, 6.63, 35.17], [1.18, 3.72, 35.04], [-2.21, 5.33, 34.76], [1.47, 5.8, 33.7], [0.82, 2.22, 33.69], [-0.81, 2.8, 32.61], [-0.43, 6.61, 32.32], [3.94, 8.39, 32.0], [3.44, 5.29, 32.34], [9.49, 1.13, 30.8], [3.3, 6.73, 30.88], [1.61, 6.66, 29.91], [4.78, 6.24, 29.54], [6.76, 3.68, 49.01], [5.86, 0.46, 48.87], [6.5, 5.0, 46.97], [6.23, 2.04, 47.86], [4.67, 2.86, 46.68], [7.63, 1.97, 46.28], [-1.47, 8.46, 46.24], [0.62, 0.56, 45.99], [4.26, 1.14, 44.9], [-1.9, 6.99, 44.9], [-3.56, 7.54, 43.84], [2.31, 1.94, 43.54], [6.65, 3.77, 43.44], [5.95, 0.57, 43.16], [6.96, 5.83, 42.09], [6.25, 2.29, 42.09], [4.62, 2.88, 41.0], [7.74, 1.94, 40.75], [-1.5, 8.47, 40.65], [0.51, 0.57, 40.37], [4.24, 1.12, 39.29], [-1.9, 6.99, 39.3], [-3.53, 7.58, 38.21], [2.31, 1.94, 37.95], [6.65, 3.77, 37.85], [5.95, 0.57, 37.57], [6.96, 5.83, 36.49], [6.25, 2.29, 36.5], [4.62, 2.88, 35.41], [7.75, 1.93, 35.16], [-1.42, 8.54, 34.98], [0.53, 0.54, 34.81], [4.37, 1.18, 33.57], [-1.9, 7.04, 33.68], [-3.51, 7.73, 32.6], [2.32, 1.88, 32.34], [6.55, 3.83, 32.35], [6.21, 0.7, 31.94], [6.61, 5.92, 31.13], [6.18, 2.46, 30.83], [4.57, 2.58, 29.72], [7.9, 2.67, 29.65]], "relaxed_positions_A": [[3.96, 6.55, 7.04], [3.21, 0.15, 7.02], [9.08, 2.73, 7.02], [-1.39, 7.55, 7.0], [-0.44, 4.44, 6.99], [1.8, 6.83, 6.99], [-1.68, 8.59, 7.59], [-1.19, 3.68, 7.59], [2.84, 6.57, 7.59], [-1.38, 3.85, 8.84], [2.78, 6.3, 8.84], [-1.42, 8.68, 8.83], [10.86, 0.0, 8.83], [-4.43, 8.67, 8.84], [0.13, 1.24, 8.82], [4.28, 8.91, 8.84], [0.0, 6.27, 8.91], [5.36, 6.28, 9.16], [2.75, 1.5, 9.15], [8.18, 1.63, 9.16], [4.31, 3.71, 8.79], [5.48, 1.89, 8.81], [6.48, 3.81, 8.82], [5.42, 3.14, 8.8], [1.39, 8.74, 9.36], [-2.85, 6.25, 9.37], [1.44, 3.83, 9.36], [1.74, 4.09, 10.55], [1.01, 8.87, 10.55], [-2.76, 5.86, 10.55], [1.28, 5.1, 11.11], [0.36, 7.96, 11.11], [-1.65, 5.76, 11.1], [7.06, 5.58, 11.19], [2.52, 3.33, 11.18], [6.73, 0.51, 11.18], [3.8, 0.62, 11.41], [8.44, 2.99, 11.42], [4.06, 5.81, 11.42], [9.59, 1.15, 11.44], [5.08, 7.73, 11.45], [1.64, 0.55, 11.44], [9.18, 2.18, 12.02], [4.39, 6.86, 12.02], [2.73, 0.37, 12.02], [4.02, 7.03, 13.2], [-2.67, 9.38, 13.2], [-1.35, 2.41, 13.2], [5.43, 3.14, 13.39], [6.5, 2.47, 13.39], [5.48, 4.4, 13.39], [4.32, 2.55, 13.39], [0.0, 0.0, 13.54], [5.43, 0.0, 13.54], [-2.72, 4.71, 13.54], [2.72, 4.71, 13.54], [-1.07, 6.95, 13.69], [-0.05, 5.02, 13.69], [1.11, 6.86, 13.69], [0.0, 6.27, 13.69], [1.41, 2.38, 13.88], [8.1, 0.03, 13.88], [6.79, 7.0, 13.88], [-3.74, 7.25, 15.07], [1.03, 2.54, 15.07], [2.72, 9.03, 15.07], [-4.13, 8.31, 15.62], [0.3, 1.68, 15.62], [3.83, 8.83, 15.62], [1.65, 8.8, 15.7], [-3.02, 6.44, 15.7], [1.36, 3.58, 15.7], [-1.65, 3.75, 15.82], [3.02, 6.11, 15.82], [-1.36, 8.97, 15.82], [4.13, 4.23, 15.89], [5.13, 1.46, 15.89], [7.04, 3.72, 15.89], [3.74, 5.3, 16.45], [4.41, 0.59, 16.45], [8.15, 3.52, 16.45], [4.02, 0.76, 17.63], [8.2, 3.1, 17.63], [4.08, 5.55, 17.63], [0.0, 6.27, 17.83], [1.07, 5.6, 17.83], [0.05, 7.53, 17.83], [-1.11, 5.69, 17.83], [5.43, 3.14, 17.98], [0.0, 3.14, 17.98], [2.72, 7.84, 17.98], [-2.72, 7.84, 17.98], [9.8, 0.67, 18.12], [5.39, 8.15, 18.12], [1.11, 0.59, 18.12], [0.0, 0.0, 18.12], [6.85, 5.51, 18.32], [2.67, 3.17, 18.32], [6.79, 0.72, 18.32], [7.12, 0.98, 19.5], [6.46, 5.68, 19.5], [2.72, 2.75, 19.5], [6.74, 2.04, 20.06], [5.73, 4.82, 20.06], [3.83, 2.56, 20.06], [1.65, 2.53, 20.14], [7.85, 0.17, 20.14], [6.8, 6.72, 20.14], [3.78, 6.88, 20.25], [-2.42, 9.25, 20.25], [-1.36, 2.69, 20.25], [-1.3, 7.37, 20.33], [-0.3, 4.6, 20.33], [1.6, 6.85, 20.33], [-1.69, 8.43, 20.88], [-1.03, 3.73, 20.88], [2.72, 6.66, 20.88], [-1.41, 3.9, 22.07], [2.76, 6.24, 22.07], [-1.35, 8.69, 22.07], [0.0, 0.0, 22.26], [-4.37, 8.74, 22.27], [0.05, 1.26, 22.27], [4.32, 8.82, 22.27], [0.0, 6.27, 22.41], [5.43, 6.27, 22.41], [2.72, 1.57, 22.41], [8.15, 1.57, 22.41], [4.37, 3.81, 22.56], [5.39, 1.88, 22.56], [6.55, 3.72, 22.56], [5.43, 3.14, 22.56], [1.41, 8.65, 22.75], [-2.76, 6.31, 22.75], [1.35, 3.86, 22.75], [1.64, 4.11, 23.96], [0.98, 8.86, 23.9], [-2.71, 5.87, 23.93], [1.25, 5.18, 24.48], [0.23, 8.02, 24.46], [-1.6, 5.7, 24.48], [7.1, 5.6, 24.55], [2.31, 3.3, 24.63], [6.72, 0.51, 24.5], [3.71, 0.63, 24.65], [8.57, 2.93, 24.72], [4.07, 5.74, 24.75], [9.61, 1.03, 24.78], [5.14, 7.63, 24.8], [1.56, 0.58, 24.79], [9.27, 2.09, 25.33], [4.43, 6.76, 25.37], [2.68, 0.41, 25.31], [4.09, 6.94, 26.56], [2.77, 0.01, 26.49], [-1.25, 2.33, 26.52], [5.43, 3.21, 26.66], [6.48, 2.53, 26.59], [5.5, 4.44, 26.88], [4.32, 2.65, 26.54], [5.49, 9.29, 26.9], [5.38, 0.08, 26.69], [-2.66, 4.62, 26.79], [2.69, 4.71, 27.16], [-1.04, 6.97, 27.03], [-0.04, 5.05, 27.12], [1.11, 6.86, 26.82], [0.02, 6.3, 26.98], [1.47, 2.29, 27.6], [2.62, 9.33, 26.84], [-3.84, 6.96, 27.19], [-3.51, 7.15, 28.38], [0.93, 2.39, 28.73], [2.57, 9.28, 28.1], [-3.67, 8.23, 28.93], [0.22, 1.38, 29.1], [3.66, 9.17, 28.74], [6.93, -0.05, 28.7], [-3.03, 6.14, 29.02], [1.07, 3.38, 29.43], [4.02, 8.39, 48.88], [3.13, 5.17, 48.74], [9.2, 0.3, 46.84], [3.49, 6.75, 47.73], [1.93, 7.57, 46.55], [4.9, 6.67, 46.15], [1.23, 3.76, 46.11], [-2.12, 5.27, 45.86], [1.52, 5.85, 44.76], [0.8, 2.28, 44.76], [-0.86, 2.84, 43.7], [-0.42, 6.65, 43.41], [3.92, 8.47, 43.31], [3.21, 5.28, 43.03], [9.65, 1.12, 41.95], [3.51, 6.99, 41.96], [1.89, 7.58, 40.87], [5.01, 6.65, 40.61], [1.2, 3.77, 40.51], [-2.22, 5.28, 40.23], [1.5, 5.83, 39.15], [0.8, 2.29, 39.16], [-0.83, 2.88, 38.07], [-0.42, 6.65, 37.81], [3.92, 8.47, 37.71], [3.21, 5.28, 37.43], [9.65, 1.12, 36.36], [3.51, 6.99, 36.36], [1.89, 7.58, 35.27], [5.02, 6.64, 35.02], [1.18, 3.69, 34.94], [-2.23, 5.31, 34.62], [1.43, 5.78, 33.61], [0.82, 2.22, 33.57], [-0.78, 2.83, 32.45], [-0.44, 6.61, 32.17], [3.93, 8.34, 31.93], [3.41, 5.23, 32.23], [9.47, 1.09, 30.76], [3.3, 6.68, 30.79], [1.63, 6.65, 29.77], [4.79, 6.19, 29.46], [6.74, 3.68, 48.88], [5.85, 0.46, 48.74], [6.48, 5.0, 46.84], [6.21, 2.04, 47.73], [4.65, 2.87, 46.55], [7.61, 1.97, 46.15], [-1.49, 8.47, 46.11], [0.6, 0.56, 45.86], [4.24, 1.15, 44.76], [-1.92, 6.99, 44.76], [-3.58, 7.55, 43.7], [2.29, 1.94, 43.41], [6.64, 3.77, 43.31], [5.93, 0.57, 43.03], [6.94, 5.83, 41.95], [6.23, 2.29, 41.96], [4.6, 2.88, 40.87], [7.73, 1.94, 40.61], [-1.51, 8.47, 40.51], [0.5, 0.57, 40.23], [4.22, 1.12, 39.15], [-1.92, 6.99, 39.16], [-3.55, 7.58, 38.07], [2.29, 1.94, 37.81], [6.64, 3.77, 37.71], [5.93, 0.57, 37.43], [6.94, 5.83, 36.36], [6.23, 2.29, 36.36], [4.6, 2.88, 35.27], [7.73, 1.93, 35.01], [-1.42, 8.51, 34.87], [0.5, 0.51, 34.66], [4.36, 1.15, 33.47], [-1.89, 7.03, 33.56], [-3.5, 7.74, 32.47], [2.32, 1.88, 32.2], [6.55, 3.79, 32.26], [6.2, 0.66, 31.81], [6.63, 5.89, 31.06], [6.16, 2.43, 30.73], [4.56, 2.56, 29.6], [7.91, 2.63, 29.56]], "largest_force_eV_per_A": 0.117}, "notes_on_the_results": {"warnings": ["InPS₄'s bare levels, and so the dipole, are those of its partly filled plane, and may be far from a real surface's. So may the line-up, where the crystals hardly bond."]}, "run_times": ["structure search with the learned potential PET-MAD and D3 (264 atoms): 1,211 s on 16 vCPUs (AMD EPYC).", "r²SCAN+rVV10 potentials and edges of a bulk crystal in our DFT code, 2 runs (6 to 36 atoms): 6 to 9 s each on 16 vCPUs (AMD EPYC).", "HSE06 band edges of a bulk crystal in our DFT code (36 atoms): 16 s on 60 vCPUs (AMD EPYC).", "HSE06 band edges of a bulk crystal in our DFT code (6 atoms): 31 s on 16 vCPUs (Intel Xeon).", "r²SCAN+rVV10 relaxation of a slab in our DFT code, 3 runs (84 to 264 atoms): 45 to 2,044 s each on 16 vCPUs (AMD EPYC).", "r²SCAN+rVV10 single point of a slab in our DFT code, 3 runs (84 to 264 atoms): 22 to 245 s each on 16 vCPUs (AMD EPYC, Intel Xeon)."]}